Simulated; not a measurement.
{"property": "nucleation of a metal on a surface: a small cluster, flat against heaped", "metal": "Mo", "atoms": 2, "substrate": "Ru(0001)", "series": ["Mo clusters on Ru(0001), by the number of atoms", "Clusters of 2 atoms on Ru(0001), by the metal", "Clusters of 2 Mo atoms, by the substrate"], "slab": "The slab was cut from the bulk crystal, and its lowest 32 atoms are held. Its cell has 64 atoms.", "method": "Plane-wave PAW DFT in our DFT code, with a dipole correction, a 3×3 k-mesh and 0.15 eV of Gaussian smearing, from which the energies are extrapolated to none. r²SCAN+rVV10 (cutoff 450 eV) chose the structures. RPBE (420 eV) and PBEsol (420 eV) relaxed those again wherever they give a value, with no wider search. Each of these has its own lattice constant, with r²SCAN+rVV10's c/a. In our DFT code each final energy had a search for lower electronic states with collinear spins, which doesn't try every magnetic order. There is no spin–orbit, zero-point or thermal term, and no vibrations were calculated. The free atom is in each method's lowest state, which needn't be the real atom's.", "search": "The learned potentials PET-MAD-S v1.6.0 and PET-OMat-S v1.0.0 (with D3) relaxed 200 random, grown and altered starts, and any that split or came within 4.3 Å of its periodic image was dropped. r²SCAN+rVV10 at 450 eV on a 2×2 k-mesh shifted off Γ began to relax 2 of their low structures, and went on with 1, of which 1 had the full settings. A potential also chose some of the relaxations' steps, but every structure here ends on DFT's own forces (at most 0.06 eV/Å, or 0.08 in the other relaxed methods).", "definitions": "A cluster is heaped if an atom sits on top of others, or stands over 1.2 Å above one and clearly further from the slab, so an upright one counts. Any other is called flat, and can be tilted, puckered or even three-dimensional. Either may be a saddle. One under which a bond of the slab has parted counts apart, as reacted. Reactions, alloying and defects weren't searched for. But for their difference, the energies are of the lower of flat and heaped, and a positive binding is a gain.", "known_errors": "This method missed our own marks against measurements. In r²SCAN+rVV10, dimers' binding on metals had a median error of 47% (0.09 eV; always guessing the measured median gives 34%), too strong in 6 of 14, with the right sign in 10 of 11 changes over 0.1 eV. Lone atoms' binding, nearly all on metals, had a median error of 26% (0.53 eV; always guessing the measured median gives 15%), too strong in 21 of 26, with the right sign in 48 of 62 changes over 0.1 eV. Whether the flat cluster of six is the lower gave the observed wetting in 50 of 59 pairs, and wrongly said 'wets' in 9 and 'does not wet' in 0, while guessing that metals alone are wetted gets 50. No nitride, silica or passivated face was among these. A search of twice the effort from another seed, on 25 random pairs of this sort, ended over 0.1 eV lower for 8 of 129 structures and as much higher for 1 (by at most 1.2 eV, or 11% of that one's binding against free atoms). It found 6 forms that the first hadn't, and missed 3. With a denser mesh (and a metal one layer thicker) or a wider sheet, the binding per atom of 12 clusters of four against free atoms moved by at most 0.09 eV (2%). Heaped less flat moved by at most 0.11 eV (10% of its mean size), but for one case whose new search missed the lowest heap, by 2.0 eV.", "energies_eV": {"binding per atom, against lone adatoms": {"r²SCAN+rVV10": -0.11, "RPBE": -0.09, "PBEsol": -0.08}, "binding of the last atom, against a lone adatom": {"r²SCAN+rVV10": -0.21, "RPBE": -0.18, "PBEsol": -0.16}, "energy per atom over the bulk metal": {"r²SCAN+rVV10": 1.04, "RPBE": 0.95, "PBEsol": 1.09}, "binding per atom, against free atoms": {"r²SCAN+rVV10": 4.95, "RPBE": 4.7, "PBEsol": 6.03}}, "agreement_on_the_sign": {"binding per atom, against lone adatoms": "all 3 methods agree"}, "forms_not_found": {"heaped": "The potentials' search gave no heaped structure, so DFT tried none."}, "structures_in_r²SCAN+rVV10": {"surface_cell_ang": [[10.79, 0.0], [5.39, 9.34]], "flat": {"shape": "a line", "raised_atoms": 0, "distances_between_neighbours_ang": [3.0], "each_atom's_nearest_in_the_slab_ang": ["Ru 2.29, Ru 2.33, Ru 2.44", "Ru 2.29, Ru 2.33, Ru 2.44"], "heights_over_the_clean_slab's_highest_atom_but_H_ang": [1.79, 1.79], "largest_move_of_a_slab_atom_but_H_ang": 0.16, "bader_charge_e": 0.89, "atoms'_Hirshfeld_moments_muB": [0.0, 0.0], "moment_of_the_cell_muB": 0.0, "work_function_eV": 4.03, "binding_within_the_cluster_lifted_off_and_frozen_eV": 1.1, "binding_of_that_frozen_cluster_to_the_slab_eV": 8.79, "distance_to_its_periodic_image_ang": 7.8, "atoms_from_its_middle_ang": ["Mo -1.50 0.00 0.00", "Mo 1.50 0.00 0.00"], "nearest_slab_atoms_ang": ["Ru -1.36 1.56 -1.67", "Ru 1.37 1.56 -1.67", "Ru -2.78 -0.95 -1.70", "Ru 2.78 -0.95 -1.70", "Ru 0.00 -0.97 -1.67"]}}, "lone_adatom": {"binding_against_the_free_atom_eV": {"r²SCAN+rVV10": 5.05, "RPBE": 4.79, "PBEsol": 6.11}, "in_r²SCAN+rVV10": {"each_atom's_nearest_in_the_slab_ang": ["Ru 2.33, Ru 2.33, Ru 2.34"], "heights_over_the_clean_slab's_highest_atom_but_H_ang": [1.72], "largest_move_of_a_slab_atom_but_H_ang": 0.14, "bader_charge_e": 0.51, "atoms'_Hirshfeld_moments_muB": [0.0], "moment_of_the_cell_muB": 0.0, "work_function_eV": 4.48}}, "free_atom's_unpaired_electrons": {"r²SCAN+rVV10": 6.0, "RPBE": 6.0, "PBEsol": 6.0, "r²SCAN+rVV10 in VASP": 6.0}, "bulk_metal_cohesive_energy_eV": {"r²SCAN+rVV10": 5.99, "RPBE": 5.65, "PBEsol": 7.12}, "clean_slab_in_r²SCAN+rVV10": {"work_function_eV": 5.15}, "run_times": ["search for a cluster's structures on the learned potential PET-MAD-S v1.6.0, 2 runs (65 to 66 atoms): 126 to 344 s each on 8 vCPUs (AMD EPYC).", "search for a cluster's structures on the learned potential PET-OMat-S v1.0.0, 2 runs (65 to 66 atoms): 92 to 275 s each on 8 vCPUs (AMD EPYC).", "r²SCAN+rVV10 points of a first look at a cluster (first steps chosen on PET-MAD-S v1.6.0, corrected to them), in our DFT code, 3 runs (65 to 66 atoms): 190 to 227 s each on 8 vCPUs (AMD EPYC).", "r²SCAN+rVV10 points of a first look at a cluster (first steps chosen on PET-OMat-S v1.0.0, corrected to them), in our DFT code (66 atoms): 200 s on 8 vCPUs (AMD EPYC).", "r²SCAN+rVV10 points that relax a cluster, with the search for lower states (first steps chosen on PET-OMat-S v1.0.0, corrected to them), in our DFT code (66 atoms): 945 s on 16 vCPUs (AMD EPYC).", "RPBE points that relax a cluster, with the search for lower states (first steps chosen on PET-OMat-S v1.0.0, corrected to them), in our DFT code (66 atoms): 215 s on 16 vCPUs (AMD EPYC).", "PBEsol points that relax a cluster, with the search for lower states (first steps chosen on PET-OMat-S v1.0.0, corrected to them), in our DFT code (66 atoms): 191 s on 16 vCPUs (AMD EPYC).", "r²SCAN+rVV10 single points of a cluster lifted off its slab, with the search for lower states, in our DFT code (2 atoms): 55 s on 8 vCPUs (AMD EPYC).", "r²SCAN+rVV10 relaxation of a bulk metal in our DFT code, 2 runs (1 to 2 atoms): 9 to 12 s each on 8 vCPUs (AMD EPYC).", "r²SCAN+rVV10 relaxation of a clean slab in our DFT code (64 atoms): 989 s on 16 vCPUs (AMD EPYC).", "test of whether clusters break a slab's bonds, on the learned potential PET-MAD-S v1.6.0 (68 atoms): 117 s on 4 vCPUs (AMD EPYC).", "test of whether clusters break a slab's bonds, on the learned potential PET-OMat-S v1.0.0 (68 atoms): 73 s on 4 vCPUs (AMD EPYC).", "r²SCAN+rVV10 points that relax a cluster, with the search for lower states (first steps chosen on PET-MAD-S v1.6.0, corrected to them), in our DFT code (65 atoms): 870 s on 16 vCPUs (AMD EPYC).", "RPBE relaxation of a bulk metal in our DFT code, 2 runs (1 to 2 atoms): 7 to 8 s each on 8 vCPUs (AMD EPYC).", "RPBE relaxation of a clean slab in our DFT code, 2 runs (64 atoms): 16 to 204 s each on 16 vCPUs (AMD EPYC).", "RPBE points that relax a cluster, with the search for lower states (first steps chosen on PET-MAD-S v1.6.0, corrected to them), in our DFT code (65 atoms): 257 s on 16 vCPUs (AMD EPYC).", "PBEsol relaxation of a bulk metal in our DFT code, 2 runs (1 to 2 atoms): 7 to 8 s each on 8 vCPUs (AMD EPYC).", "PBEsol relaxation of a clean slab in our DFT code, 2 runs (64 atoms): 16 to 181 s each on 16 vCPUs (AMD EPYC).", "PBEsol points that relax a cluster, with the search for lower states (first steps chosen on PET-MAD-S v1.6.0, corrected to them), in our DFT code (65 atoms): 193 s on 16 vCPUs (AMD EPYC).", "r²SCAN+rVV10 single point of a clean slab, with the search for lower states, in our DFT code (64 atoms): 909 s on 16 vCPUs (AMD EPYC).", "r²SCAN+rVV10 states of a free atom in our DFT code (1 atoms): 25 s on 8 vCPUs (AMD EPYC).", "RPBE single point of a clean slab, with the search for lower states, in our DFT code (64 atoms): 220 s on 16 vCPUs (AMD EPYC).", "RPBE states of a free atom in our DFT code (1 atoms): 9 s on 8 vCPUs (AMD EPYC).", "PBEsol single point of a clean slab, with the search for lower states, in our DFT code (64 atoms): 203 s on 16 vCPUs (AMD EPYC).", "PBEsol states of a free atom in our DFT code (1 atoms): 10 s on 8 vCPUs (AMD EPYC)."]}